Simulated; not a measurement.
{"formula": "GdCrPoO6", "space_group": "P-31c", "property": "effective masses", "method": {"name": "r²SCAN without spin–orbit coupling or phonons, as the bare bands' conductivity masses, averaged over each edge's carriers at 300 K", "program": "The DFT code and BoltzTraP2 26.3.1"}, "notes": ["A carrier's mass is the harmonic mean over directions.", "The distance to the next band is the least at one k-point, among the states within 0.1 eV of the edge.", "The masses are averaged over magnetic domains.", "Spin–orbit coupling on its heavy atoms can change the masses markedly.", "The moments are held in their order, which a real crystal may have lost at 300 K. Another order, even of nearly the same energy, can halve or double a heavy mass.", "The remaining notes are on the crystal's structure and ground state.", "Nearly all the compounds of Po from which the hull is built are copies of like elements' compounds, so a missing competing phase is likelier than usual.", "r²SCAN can choose the wrong magnetic order, or give one to a crystal that really has none."], "caution": "Some of these results are doubtful; see the notes after them.", "structure": {"cell": {"a": 5.271, "c": 9.866}, "sites": [["Gd", "2b", 0, 0, 0], ["Cr", "2c", "1/3", "2/3", 0.25], ["Po", "2d", "2/3", "1/3", 0.25], ["O", "12i", -0.0188, 0.3496, 0.639]], "relaxed_in": "r²SCAN", "starting_structure": "a guess, made by putting other elements into another crystal's structure, with its cell estimated from like compounds, by learned potentials and a fit to DFT's volumes"}, "values": {"electron_mass_mₑ": 6.0, "electron_masses_by_direction_mₑ": {"in the ab plane": 6.8, "along c": 4.8}, "electron_density_of_states_mass_mₑ": 5.3, "effective_density_of_conduction_states_at_300_K_per_cm3": 3.1e+20, "distance_to_the_next_conduction_band_of_its_spin_eV": 0.0, "hole_mass_mₑ": 3.1, "hole_masses_by_direction_mₑ": {"in the ab plane": 2.4, "along c": 7.8}, "hole_density_of_states_mass_mₑ": 5.3, "effective_density_of_valence_states_at_300_K_per_cm3": 3.1e+20, "distance_to_the_next_valence_band_of_its_spin_eV": 0.0}, "ground_state": {"method": "r²SCAN", "program": "dft", "energy_above_hull_meV_per_atom": 140, "magnetic_order": "antiferromagnetic"}, "notes_on_the_results": {"notes": ["The gap of these bands, 0.75 eV, is well under HSE06's, 1.94, but HSE06 can overstate the gaps of such compounds, so either may be the nearer.", "The magnetic cell is twice as large as the crystal's primitive cell. That folds the bands, so the next band can be the same one, brought from another wavevector.", "The remaining notes are on the crystal's structure and ground state.", "A non-collinear magnetic order, of which none was calculated, is likely to be lower.", "The ground state's band edges weren't searched for again with spin–orbit coupling, so its gap with that may be too wide.", "Without a U, the gap in r²SCAN of a compound with moments on an open d shell can be several times too narrow."], "on_the_method": {"known_error": "We have no test on magnets or on bands as narrow as its electrons' and holes', whose masses depend strongly on the functional, and whose real carriers often hop as small polarons."}}, "run_times": {"this_property": ["r²SCAN single point with band energies, 7 runs (36 atoms, 90 k-points, spin-polarised): from 7.2 min (bands at 38 k-points) to 21 min (bands at 160 k-points) on 16 vCPUs (Intel Xeon), summing to 1.8 h.", "BoltzTraP2, band interpolation and Boltzmann transport (36 atoms, 20 bands, 516 irreducible k-points): 8 s on 4 vCPUs (AMD EPYC).", "Together these used 29 vCPU-hours."]}}